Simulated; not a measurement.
{"formula": "LuCm(PO4)2", "space_group": "I-4m2", "property": "effective masses", "method": {"name": "r²SCAN without spin–orbit coupling or phonons, as the bare bands' conductivity masses, averaged over each edge's carriers at 300 K", "program": "The DFT code and BoltzTraP2 26.3.1"}, "notes": ["A carrier's mass is the harmonic mean over directions.", "The distance to the next band is the least at one k-point, among the states within 0.1 eV of the edge.", "A density-of-states mass is that of one band with both spins which would hold as many carriers.", "r²SCAN puts lutetium's filled 4f level too high, so it may form the valence top here or mix into it, where a real crystal's doesn't.", "The moments are held in their order, which a real crystal may have lost at 300 K. Another order, even of nearly the same energy, can halve or double a heavy mass.", "Values are capped at 50 mₑ. A heavier mass is only rough, and the interpolation's noise can make it far too light.", "In reality an actinide's 5f bands are much changed by spin–orbit coupling and by correlation, which are left out, so the figures for any edge that is made of them are only a rough guide.", "Coordinates of k are in the reciprocal axes of the conventional cell.", "The remaining notes are on the crystal's structure and ground state.", "Nearly all the compounds of Cm from which the hull is built are copies of like elements' compounds, so a missing competing phase is likelier than usual.", "The gap in r²SCAN is typically 20 to 30% too narrow, by our tests.", "With spin–orbit coupling a gap in r²SCAN is usually too narrow, so it needn't be nearer the real one than the gap without.", "r²SCAN can choose the wrong magnetic order, or give one to a crystal that really has none."], "caution": "Some of these results are doubtful; see the notes after them.", "structure": {"cell": {"a": 6.949, "c": 6.075}, "sites": [["Lu", "2a", 0, 0, 0], ["Cm", "2c", 0, 0.5, 0.25], ["P", "2b", 0, 0, 0.5], ["P", "2d", 0, 0.5, 0.75], ["O", "8i", 0.1706, 0, 0.6615], ["O", "8i", 0.3226, 0, 0.0963]], "relaxed_in": "r²SCAN", "starting_structure": "a guess, made by putting other elements into another crystal's structure, with its cell estimated from like compounds, by learned potentials and a fit to DFT's volumes"}, "values": {"electron_mass_mₑ": "over 50", "electron_masses_by_direction_mₑ": {"in the ab plane": "over 50", "along c": 34}, "electron_density_of_states_mass_mₑ": 32, "effective_density_of_conduction_states_at_300_K_per_cm3": 4.6e+21, "conduction_bottom_at": "zone-boundary point k = (0.5, 0, 0.5)", "distance_to_the_next_conduction_band_of_its_spin_eV": 0.0, "distance_to_the_conduction_bottom_of_the_other_spin_eV": 0.76, "hole_mass_mₑ": 9.2, "hole_masses_by_direction_mₑ": {"in the ab plane": 22, "along c": 4.2}, "hole_density_of_states_mass_mₑ": 9.0, "effective_density_of_valence_states_at_300_K_per_cm3": 6.8e+20, "valence_top_at": "zone-boundary point k = (0.5, 0.5, 0)", "distance_to_the_next_valence_band_of_its_spin_eV": 0.0, "distance_to_the_valence_top_of_the_other_spin_eV": 0.97}, "ground_state": {"method": "r²SCAN", "program": "dft", "energy_above_hull_meV_per_atom": 24, "magnetic_order": "ferromagnetic", "kind_of_order_is_decided_in_this_method": false}, "notes_on_the_results": {"notes": ["Electrons, whose edge lies at the zone-boundary point k = (0.5, 0, 0.5): 96 mₑ in the ab plane and 33.8 along c, with a harmonic mean of 59. Their density-of-states mass, that of one band with both spins which would hold as many carriers as all their valleys do, is 32.3 mₑ. At the edge's own wavevector, the next band of its spin lies 0.01 eV higher. Among the states within 0.1 eV of the edge, that vertical distance falls to zero. The other spin's edge lies about 0.76 eV higher.", "HSE06 puts the conduction bottom at Γ, so the electrons' masses may differ from these.", "The remaining notes are on the crystal's structure and ground state.", "The magnetic order is undecided, since the lowest states are too close to rank with confidence.", "The gap depends on the order: in r²SCAN and on the same k-points, another state, with opposed spins and no net moment, has a gap that is 0.10 eV wider."], "on_the_method": {"known_error": "We have no test on magnets or on bands as narrow as its electrons' and holes', whose masses depend strongly on the functional, and whose real carriers often hop as small polarons."}}, "run_times": {"this_property": ["r²SCAN single point with band energies, 4 runs (12 atoms, 256 k-points, spin-polarised): from 47 s (bands at 40 k-points) to 96 s (bands at 320 k-points) on 16 vCPUs (Intel Xeon), summing to 5.0 min.", "r²SCAN single point with band energies (12 atoms, 256 k-points, bands at 9 k-points, spin-polarised): 1.8 min on 4 vCPUs (Intel Xeon).", "BoltzTraP2, band interpolation and Boltzmann transport (12 atoms, 14 bands, 195 irreducible k-points): 12 s on 4 vCPUs (Intel Xeon).", "Together these used 88 vCPU-minutes."]}}